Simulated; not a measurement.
{"material": "P4₂/mnm IrO₂(101) on P6₃mc CdSe(10-10)", "family": "metals on semiconductors and insulators", "design": {"substrate": "CdSe", "film": "IrO2", "fit": 1}, "method": "One abrupt interface between two stoichiometric slabs in vacuum, at 0 K, with the film strained to the substrate. Indices are on the axes of each space group's standard setting. Each crystal was relaxed beforehand in r²SCAN+rVV10 in VASP. The learned potential PET-MAD ranked its faces and endings, and with D3 chose the arrangement, and but for magnetic metals and some other magnets set the film's thinning and inner displacements and each slab's far face, which DFT holds as they are. r²SCAN+rVV10 in our DFT code (PAW, 480 eV, dipole correction) relaxed up to 6 Å on each side of the interface, and the same atoms of each slab alone, for up to three pairs of endings. The values are those of the pair with the highest work of separation less the cost of its two cuts, which is the potential's less what the bare slabs gain in DFT. Band edges are those of the unstrained bulk crystals in HSE06, plus any spin–orbit shift from r²SCAN in VASP, lined up by the atoms' potentials in each slab's middle, and followed to the interface along any field there.", "check_against_measurements": {"summary": "The barriers were compared with published measurements on 249 pairs, whatever face was measured and with a pair's two barriers related by its measured gap, and were 0.45 eV off for electrons and 0.53 for holes (root mean square), with the largest misses on wide gaps. Their differences between two substrates under one metal beat predicting none, though for electrons only narrowly without the gaps of over 5 eV, but those between two metals on one substrate didn't: they were 0.44 eV off against 0.38, though 70% of those measured at 0.2 eV or more had the right sign. The works were compared with those of 62 pairs, mostly from liquid drops on ceramics or glass and then raised by 28% (the median by which the solid metals' calculated surface energies exceed their liquids' measured surface tensions), and were 0.76 J/m² too high on average, most of all on nitrides, SiC and diamond, and their differences were worse than predicting none (1.04 against 0.54 J/m²). The dipole is unchecked. Where two metals' barriers were calculated to differ by 0.65 eV or more, the measured difference was typically a third of that, so a ranking of metals is the calculation's, and may not hold in real contacts. The 25 electron barriers that were calculated at 0.6 eV or less, with 1.5 eV or more for holes, were 0.5 eV too low on average. About a fifth of the library was added after this comparison: most of its magnets, ordered alloys and semimetals, every crystal of over 24 atoms, and those with Pr, Nd or a noble gas. Eleven electron barriers with those metals, seven of them Cr's, were then 0.77 eV off, or 0.43 without Cr on BN, which was 2.2 eV too low. Three more were stopped unfinished.", "properties": {"electron barrier": {"bar": "missed, with an error in a change of substrate of 0.63 eV, against a bar of 0.40 and 1.31 for predicting no change", "least_change_taken_as_resolved": "0.65 eV"}, "hole barrier": {"bar": "missed, with an error in a change of substrate of 0.80 eV, against a bar of 0.40 and 1.71 for predicting no change", "least_change_taken_as_resolved": "0.8 eV"}}, "failed": {"a barrier's change between two metals on one substrate": "an error of 0.44 eV, against a bar of 0.40 and 0.38 for predicting no change", "work of separation": "an error in a change of 1.04 J/m², against a bar of 0.45 and 0.54 for predicting no change"}}, "known_limit": "Against measurements of liquid metals on crystals with a gap, this method's works of separation did worse than predicting no change. They are those of ideal, clean faces, and can be many times the measured ones, above all on diamond, SiC and nitrides.", "warnings": ["Nothing tests how far the two crystals would react in time, or whether this interface could be grown. Other faces, endings or oxygen contents can give very different values."], "substrate": {"formula": "CdSe", "space_group": "P6_3mc", "lattice_lengths_A": [4.328, 4.328, 7.049], "face": "(10-10)", "cells_in_the_ending": 1, "outer_planes_before_relaxing": "CdSe, CdSe at 1.2 Å", "on_the_relaxed_bare_face": "each element's outermost atom lies at a depth of 0.0 Å for Se and 0.8 Å for Cd", "hse06_gap_eV": 1.46, "r2scan_rvv10_gap_without_spin_orbit_coupling_eV": 1.08, "spin_orbit_coupling_included": true, "bare_ionisation_energy_eV": 6.23, "bare_electron_affinity_eV": 4.77}, "film": {"formula": "IrO2", "space_group": "P4_2/mnm", "lattice_lengths_A": [4.47, 4.47, 3.159], "face": "(101)", "cells_in_the_ending": 1, "outer_planes_before_relaxing": "O₂, Ir₂ at 0.8 Å, O₂ at 1.6 Å, O₂ at 2.6 Å", "on_the_relaxed_bare_face": "each element's outermost atom lies at a depth of 0.0 Å for O and 0.8 Å for Ir", "note": "The lattice lengths are the unstrained crystal's, and the bare levels the strained film's.", "bare_work_function_eV": 5.44}, "fit": "4 cells of IrO₂(101) on 3 of CdSe(10-10), with [010] along [1-210], in 91.5 Å² and 192 atoms; the film is strained by −3.2% and −3.4% in the plane and +2.7% along its normal", "values": {"electron_barrier_eV": 0.65, "hole_barrier_eV": 0.8, "work_of_separation_J_per_m2": 1.01, "shortest_distance_across_A": 2.31, "interface_dipole_eV": 0.02}, "standard_errors": {}, "definitions": {"electron_barrier_eV": "The substrate's conduction edge less the Fermi level.", "hole_barrier_eV": "The Fermi level less the substrate's valence edge.", "work_of_separation_J_per_m2": "The energy to part the interface into two relaxed slabs, with the film still strained.", "shortest_distance_across_A": "The shortest distance between an atom of the substrate and one of the film.", "interface_dipole_eV": "How far joining raises the film's levels against the substrate's, from where a common vacuum level puts them."}, "search": ["the learned potential PET-MAD, with D3's dispersion, relaxed 32 placings, and has a work of separation of 0.96 J/m² for this one", "CdSe ends, before relaxing and in one cell of its face, in CdSe, CdSe at 1.2 Å", "IrO₂ ends, before relaxing and in one cell of its face, in O₂, Ir₂ at 0.8 Å, O₂ at 1.6 Å, O₂ at 2.6 Å"], "other_endings": [], "bonding": "shortest distance across 2.31 Å (O–Cd, the film's atom first); contacts within 1.17 times their covalent radii and 0.7 Å of both atoms' shortest: O–Cd 3.3 per nm² at 2.31–2.37 Å, Ir–Se 3.3 per nm² at 2.52–2.54 Å, Ir–Cd 1.1 per nm² at 3.07 Å", "structure": {"cell_A": [[4.328, 0.0, 0.0], [0.0, 21.146, 0.0], [0.0, 0.0, 48.0]], "symbols": "Cd Se Cd Se Cd Se Cd Se Cd Se Cd Se Cd Se Cd Se Cd Se Cd Se Cd Se Cd Se Cd Se Cd Se Cd Se Cd Se Cd Se Cd Se Cd Se Cd Se Cd Se Cd Se Cd Se Cd Se Cd Se Cd Se Cd Se Cd Se Cd Se Cd Se Cd Se Cd Se Cd Se Cd Se Cd Se Cd Se O O Ir Ir O O O O Ir Ir O O O O Ir Ir O O O O Ir Ir O O O O Ir Ir O O O O Ir Ir O O O O Ir Ir O O O O Ir Ir O O O O Ir Ir O O O O Ir Ir O O O O Ir Ir O O O O Ir Ir O O O O Ir Ir O O O O Ir Ir O O O O Ir Ir O O O O Ir Ir O O O O Ir Ir O O O O Ir Ir O O O O Ir Ir O O O O Ir Ir O O", "substrate_atoms": 72, "positions_from_the_learned_potential_A": [[2.17, 6.54, 7.81], [2.16, 4.15, 6.97], [0.0, 3.52, 8.32], [0.0, 0.8, 8.44], [0.0, 7.0, 10.96], [4.33, 4.35, 10.88], [2.16, 3.52, 12.15], [2.16, 0.87, 12.15], [2.16, 7.05, 14.65], [2.16, 4.39, 14.65], [0.0, 3.52, 15.9], [0.0, 0.87, 15.9], [4.33, 7.05, 18.4], [4.33, 4.39, 18.4], [2.16, 3.52, 19.65], [2.16, 0.87, 19.65], [2.16, 7.05, 22.15], [2.16, 4.39, 22.15], [0.01, 3.36, 23.26], [4.32, 0.77, 23.5], [4.2, 6.93, 25.72], [4.0, 4.37, 25.64], [1.78, 4.25, 27.19], [2.19, 1.53, 27.15], [2.17, 13.58, 7.81], [2.16, 11.2, 6.97], [0.0, 10.57, 8.32], [0.0, 7.85, 8.44], [0.0, 14.05, 10.96], [4.33, 11.4, 10.88], [2.16, 10.57, 12.15], [2.16, 7.92, 12.15], [2.16, 14.1, 14.65], [2.16, 11.44, 14.65], [0.0, 10.57, 15.9], [0.0, 7.92, 15.9], [4.33, 14.1, 18.4], [4.33, 11.44, 18.4], [2.16, 10.57, 19.65], [2.16, 7.92, 19.65], [2.16, 14.1, 22.15], [2.16, 11.44, 22.15], [0.0, 10.61, 23.36], [4.31, 7.97, 23.33], [0.17, 13.9, 26.1], [4.17, 11.27, 25.87], [1.97, 10.19, 27.05], [1.99, 7.54, 27.07], [2.17, 20.63, 7.81], [2.16, 18.25, 6.97], [0.0, 17.62, 8.32], [0.0, 14.9, 8.44], [0.0, 21.1, 10.96], [4.33, 18.45, 10.88], [2.16, 17.62, 12.15], [2.16, 14.97, 12.15], [2.16, 21.14, 14.65], [2.16, 18.49, 14.65], [0.0, 17.62, 15.9], [0.0, 14.97, 15.9], [4.33, 21.14, 18.4], [4.33, 18.49, 18.4], [2.16, 17.62, 19.65], [2.16, 14.97, 19.65], [2.16, 21.14, 22.15], [2.16, 18.49, 22.15], [0.0, 17.57, 23.4], [0.03, 14.9, 23.52], [0.12, 0.22, 26.21], [0.34, 18.71, 25.78], [2.55, 17.78, 27.05], [2.39, 15.09, 27.1], [2.55, 2.45, 41.02], [1.96, 5.09, 41.03], [1.29, 3.56, 40.16], [3.23, 6.2, 40.16], [4.15, 4.61, 39.35], [0.36, 1.97, 39.34], [2.59, 6.03, 38.3], [1.93, 3.39, 38.3], [1.16, 7.05, 37.52], [3.36, 4.41, 37.52], [4.13, 2.81, 36.68], [0.39, 5.45, 36.68], [2.55, 4.24, 35.69], [1.97, 6.88, 35.69], [1.18, 5.29, 34.86], [3.34, 2.64, 34.86], [4.14, 6.34, 34.01], [0.38, 3.7, 34.01], [2.54, 2.47, 33.04], [1.99, 5.11, 33.03], [1.19, 3.52, 32.17], [3.34, 6.18, 32.17], [4.16, 4.59, 31.4], [0.37, 1.94, 31.34], [2.56, 6.0, 30.3], [2.05, 3.29, 30.34], [1.18, 1.71, 29.46], [3.44, 4.4, 29.5], [4.28, 2.93, 28.66], [0.43, 5.5, 28.64], [2.55, 7.74, 41.02], [1.96, 10.38, 41.03], [1.29, 8.85, 40.16], [3.23, 11.49, 40.16], [4.15, 9.9, 39.35], [0.36, 7.25, 39.34], [2.59, 11.32, 38.3], [1.93, 8.67, 38.3], [1.16, 12.34, 37.52], [3.36, 9.69, 37.52], [4.13, 8.1, 36.68], [0.39, 10.74, 36.68], [2.55, 9.53, 35.69], [1.97, 12.17, 35.69], [1.18, 10.57, 34.86], [3.34, 7.93, 34.86], [4.13, 11.63, 34.03], [0.39, 8.97, 34.02], [2.55, 7.76, 33.02], [1.98, 10.4, 33.05], [1.19, 8.81, 32.19], [3.33, 11.47, 32.21], [4.12, 9.87, 31.45], [0.41, 7.22, 31.34], [2.54, 11.31, 30.39], [1.99, 8.67, 30.35], [1.17, 7.12, 29.45], [3.41, 9.72, 29.54], [4.14, 8.23, 28.73], [0.48, 10.78, 28.77], [2.55, 13.02, 41.02], [1.96, 15.67, 41.03], [1.29, 14.14, 40.16], [3.23, 16.78, 40.16], [4.15, 15.18, 39.35], [0.36, 12.54, 39.34], [2.59, 16.6, 38.3], [1.93, 13.96, 38.3], [1.16, 17.62, 37.52], [3.36, 14.98, 37.52], [4.13, 13.38, 36.68], [0.39, 16.03, 36.68], [2.55, 14.81, 35.69], [1.97, 17.45, 35.69], [1.18, 15.86, 34.86], [3.34, 13.22, 34.86], [4.13, 16.9, 34.02], [0.37, 14.28, 34.02], [2.54, 13.06, 33.04], [1.96, 15.7, 33.04], [1.18, 14.12, 32.2], [3.32, 16.73, 32.18], [4.13, 15.15, 31.34], [0.41, 12.5, 31.44], [2.49, 16.55, 30.34], [1.97, 13.95, 30.37], [1.1, 12.36, 29.6], [3.34, 14.99, 29.45], [4.16, 13.4, 28.67], [0.29, 16.15, 28.66], [2.55, 18.31, 41.02], [1.96, 20.95, 41.03], [1.29, 19.42, 40.16], [3.23, 0.92, 40.16], [4.15, 20.47, 39.35], [0.36, 17.83, 39.34], [2.59, 0.74, 38.3], [1.93, 19.24, 38.3], [1.16, 1.76, 37.52], [3.36, 20.27, 37.52], [4.13, 18.67, 36.68], [0.39, 0.17, 36.68], [2.55, 20.1, 35.69], [1.97, 1.6, 35.69], [1.18, 21.15, 34.86], [3.34, 18.5, 34.86], [4.14, 1.06, 34.02], [0.38, 19.55, 34.03], [2.53, 18.32, 33.05], [1.98, 20.97, 33.05], [1.17, 19.38, 32.22], [3.33, 0.9, 32.21], [4.1, 20.42, 31.45], [0.38, 17.79, 31.45], [2.52, 0.68, 30.39], [1.94, 19.18, 30.4], [1.07, 17.61, 29.52], [3.38, 20.23, 29.62], [4.0, 18.67, 28.76], [0.35, 0.11, 28.73]], "relaxed_positions_A": [[2.17, 6.54, 7.81], [2.16, 4.15, 6.97], [0.0, 3.52, 8.32], [0.0, 0.8, 8.44], [0.0, 7.0, 10.96], [4.33, 4.35, 10.88], [2.16, 3.52, 12.15], [2.16, 0.87, 12.15], [2.16, 7.05, 14.65], [2.16, 4.39, 14.65], [0.0, 3.52, 15.9], [0.0, 0.87, 15.9], [4.33, 7.05, 18.4], [4.33, 4.39, 18.4], [2.16, 3.52, 19.65], [2.16, 0.87, 19.65], [2.16, 7.05, 22.15], [2.16, 4.39, 22.15], [0.01, 3.37, 23.27], [4.32, 0.77, 23.51], [4.27, 6.99, 25.76], [3.77, 4.46, 25.62], [1.57, 4.11, 27.11], [2.26, 1.48, 27.19], [2.17, 13.58, 7.81], [2.16, 11.2, 6.97], [0.0, 10.57, 8.32], [0.0, 7.85, 8.44], [0.0, 14.05, 10.96], [4.33, 11.4, 10.88], [2.16, 10.57, 12.15], [2.16, 7.92, 12.15], [2.16, 14.1, 14.65], [2.16, 11.44, 14.65], [0.0, 10.57, 15.9], [0.0, 7.92, 15.9], [4.33, 14.1, 18.4], [4.33, 11.44, 18.4], [2.16, 10.57, 19.65], [2.16, 7.92, 19.65], [2.16, 14.1, 22.15], [2.16, 11.44, 22.15], [0.0, 10.6, 23.33], [4.32, 7.96, 23.34], [0.13, 13.95, 26.09], [3.99, 11.32, 25.83], [1.79, 10.24, 26.97], [2.06, 7.61, 27.14], [2.17, 20.63, 7.81], [2.16, 18.25, 6.97], [0.0, 17.62, 8.32], [0.0, 14.9, 8.44], [0.0, 21.1, 10.96], [4.33, 18.45, 10.88], [2.16, 17.62, 12.15], [2.16, 14.97, 12.15], [2.16, 21.14, 14.65], [2.16, 18.49, 14.65], [0.0, 17.62, 15.9], [0.0, 14.97, 15.9], [4.33, 21.14, 18.4], [4.33, 18.49, 18.4], [2.16, 17.62, 19.65], [2.16, 14.97, 19.65], [2.16, 21.14, 22.15], [2.16, 18.49, 22.15], [0.01, 17.58, 23.39], [0.03, 14.91, 23.51], [0.2, 0.19, 26.21], [0.55, 18.69, 25.77], [2.77, 17.73, 27.03], [2.36, 15.09, 27.15], [2.57, 2.4, 41.05], [1.98, 5.04, 41.06], [1.3, 3.51, 40.2], [3.25, 6.16, 40.2], [4.17, 4.56, 39.38], [0.38, 1.92, 39.38], [2.61, 5.98, 38.33], [1.95, 3.34, 38.34], [1.18, 7.0, 37.56], [3.38, 4.36, 37.56], [4.15, 2.76, 36.71], [0.41, 5.4, 36.71], [2.57, 4.19, 35.72], [1.99, 6.83, 35.72], [1.2, 5.24, 34.89], [3.36, 2.59, 34.89], [4.16, 6.3, 34.04], [0.4, 3.66, 34.03], [2.56, 2.44, 33.08], [2.0, 5.07, 33.07], [1.22, 3.49, 32.19], [3.36, 6.15, 32.21], [4.16, 4.56, 31.42], [0.38, 1.93, 31.36], [2.6, 5.98, 30.36], [2.08, 3.29, 30.37], [1.22, 1.71, 29.49], [3.52, 4.4, 29.56], [4.35, 2.96, 28.67], [0.49, 5.49, 28.67], [2.57, 7.69, 41.05], [1.98, 10.33, 41.06], [1.3, 8.8, 40.2], [3.25, 11.44, 40.2], [4.17, 9.85, 39.38], [0.38, 7.21, 39.38], [2.61, 11.27, 38.33], [1.95, 8.62, 38.34], [1.18, 12.29, 37.56], [3.38, 9.64, 37.56], [4.15, 8.05, 36.71], [0.41, 10.69, 36.71], [2.57, 9.48, 35.72], [1.99, 12.12, 35.72], [1.2, 10.52, 34.89], [3.36, 7.88, 34.89], [4.15, 11.58, 34.06], [0.4, 8.94, 34.04], [2.57, 7.72, 33.07], [2.0, 10.36, 33.09], [1.21, 8.78, 32.22], [3.34, 11.44, 32.24], [4.15, 9.86, 31.45], [0.43, 7.18, 31.38], [2.57, 11.29, 30.42], [2.04, 8.64, 30.41], [1.24, 7.09, 29.48], [3.46, 9.69, 29.61], [4.23, 8.23, 28.8], [0.48, 10.79, 28.79], [2.57, 12.97, 41.05], [1.98, 15.62, 41.06], [1.3, 14.09, 40.2], [3.25, 16.73, 40.2], [4.17, 15.13, 39.38], [0.38, 12.49, 39.38], [2.61, 16.55, 38.33], [1.95, 13.91, 38.34], [1.18, 17.57, 37.56], [3.38, 14.93, 37.56], [4.15, 13.33, 36.71], [0.41, 15.98, 36.71], [2.57, 14.76, 35.72], [1.99, 17.41, 35.72], [1.2, 15.81, 34.89], [3.36, 13.17, 34.89], [4.15, 16.87, 34.03], [0.39, 14.23, 34.04], [2.56, 13.02, 33.09], [1.99, 15.66, 33.08], [1.2, 14.1, 32.23], [3.33, 16.7, 32.2], [4.16, 15.13, 31.36], [0.44, 12.48, 31.46], [2.48, 16.53, 30.39], [1.99, 13.92, 30.41], [1.13, 12.37, 29.62], [3.33, 14.97, 29.47], [4.19, 13.42, 28.71], [0.24, 16.19, 28.69], [2.57, 18.26, 41.05], [1.98, 20.9, 41.06], [1.3, 19.37, 40.2], [3.25, 0.87, 40.2], [4.17, 20.42, 39.38], [0.38, 17.78, 39.38], [2.61, 0.69, 38.33], [1.95, 19.2, 38.34], [1.18, 1.71, 37.56], [3.38, 20.22, 37.56], [4.15, 18.62, 36.71], [0.41, 0.12, 36.71], [2.57, 20.05, 35.72], [1.99, 1.55, 35.72], [1.2, 21.1, 34.89], [3.36, 18.45, 34.89], [4.17, 1.02, 34.05], [0.4, 19.51, 34.06], [2.55, 18.28, 33.09], [2.0, 20.94, 33.09], [1.2, 19.35, 32.24], [3.35, 0.87, 32.24], [4.12, 20.4, 31.46], [0.39, 17.78, 31.44], [2.54, 0.67, 30.45], [1.97, 19.18, 30.42], [1.06, 17.6, 29.57], [3.39, 20.26, 29.64], [4.04, 18.71, 28.78], [0.36, 0.15, 28.78]], "largest_force_eV_per_A": 0.048}, "run_times": ["structure search with the learned potential PET-MAD and D3 (192 atoms): 374 s on 16 vCPUs (Intel Xeon).", "r²SCAN+rVV10 potentials and edges of a bulk crystal in our DFT code (4 atoms): 6 s on 16 vCPUs (AMD EPYC).", "HSE06 band edges of a bulk crystal in our DFT code (4 atoms): 26 s on 16 vCPUs (Intel Xeon).", "r²SCAN+rVV10 relaxation of a slab in our DFT code, 3 runs (72 to 192 atoms): 103 to 2,626 s each on 16 vCPUs (AMD EPYC).", "r²SCAN+rVV10 single point of a slab in our DFT code (192 atoms): 305 s on 60 vCPUs (AMD EPYC).", "r²SCAN+rVV10 single point of a slab in our DFT code, 2 runs (72 to 120 atoms): 133 to 281 s each on 16 vCPUs (AMD EPYC)."]}